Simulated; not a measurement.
{"film": "amorphous In–Ga–Zn oxide (In:Ga:Zn = 3:1:2)", "defect": "an added N₂ molecule", "series": "N₂ molecules in amorphous In–Ga–Zn oxide (In:Ga:Zn = 3:1:2), from site to site", "method": "Plane-wave PAW DFT in our DFT code, at the one k-point (¼, ¼, ¼) and at the film's own fixed lattice. r²SCAN found the structures, with the middle of a smooth cutoff at 330 eV in the searches and then at 540 eV. HSE06, DD-PBE0 and HISS are single points at those structures, at 510 eV. DD-PBE0 has 1/ε∞ = 0.26 of exact exchange, by the film's calculated ε∞, and HISS is a double range-separated hybrid. An even number of electrons was relaxed without spin, and then tested for a lower magnetic state in r²SCAN, but not in the hybrids. \"HSE06, relaxed\" is no single point, but has each structure converged again in HSE06. At each charge DFT relaxed starting structures about the site. Where a first round of those gave a form of the wanted sort, with an even number of electrons, a learned potential proposed more. The lowest form of that sort was taken, which needn't be the lowest in the cell. Where hops were searched, it then settled, step by step, into any lower minimum that it reaches with its charge kept, either over less than 0.2 eV or, if that minimum is no hop away, by a way no higher than its lowest hop. The film wasn't annealed about it. Only whole, neutral N₂ was searched. The first starts lay within about 3.5 Å of the chosen O, and were followed wherever they relaxed to. No dispersion correction was added, which would lower a molecule's energy in the film. Its turning and rattling are treated as harmonic vibrations, which is crude in a wide void. A hop moves the defect by over 1.5 Å, or changes which anions are bonded to each other. It keeps its charge all the way, and in r²SCAN has a barrier back of at least 0.15 eV. Ways on which the charge leaves for a band weren't aimed at, and don't count. A hop may only cross the void that it's in, and leaving that can take several times as much, so the lowest doesn't show how mobile it is. It starts beside its cell's widest void, so the barriers to leaving that are probably higher than those between narrower places. A hop's barrier is r²SCAN's highest saddle over the start, with no zero-point energy or correction for images. Where it has several, those within 0.1 eV of that one were tested too, and some lower ones, as where its prefactor is large. Its rate adds the waiting time over any of them that lengthens the wait by a quarter or more in some method. An untested one may still be the slowest. A rate is along that one way, and counts no time in any minimum but the start. A hop's end may fall further. A single hop may be undone, so these aren't the activation energies of diffusion. Climbing-image nudged elastic bands (NEBs) ran towards the likeliest neighbouring minima. A saddle was sought at each hump, and any that converged was relaxed down both sides, until saddles, or NEBs with no hump, joined the two ends, or a few rounds had run. The lowest hops found are given, with each sort of end in turn. Rates are from harmonic transition-state theory with quantum modes and no thermal expansion, times Skodje and Truhlar's tunnelling factor for a parabolic barrier. A prefactor is one saddle's rate divided by exp(−barrier/kT), so it includes the zero-point energy, which the barrier leaves out. Every method's rate has r²SCAN's prefactor, in which any other mode within 15 cm⁻¹ of zero counts as 15. The modes are the whole cell's, at the lower cutoff. Structures and charges are r²SCAN's. A way that was still unjoined after a few rounds of NEBs was dropped, unless those put it under every joined hop, in which case more were run. In, Ga and Zn count as bonded to O, F or N within 2.65, 2.35 and 2.5 Å, and to Cl within 0.35 more. Two anions are bonded within 2.1 Å, or 2.3 with Cl. A metal's count of O leaves out an added O₂. Its bond to O is broken or made if it passes that length by 0.15 Å on both sides.", "film's_making": "The film is modelled by 7 cubic, periodic and stoichiometric cells of 168 atoms, with no surface and no hydrogen of their own. A learned potential cooled each from a melt, at 10 K/ps from 1,900 to 700 K, at no pressure. 1 more of this film's cells was dropped for beginning to crystallise. r²SCAN relaxed the cells to zero pressure, though a cube keeps a shear stress of about 1 GPa, and aged them: it put a vacancy (neutral, and +2) or a proton at each O, or a hydride beside each metal atom, relaxed, undid that and relaxed again, and kept any form that was over 0.04 eV lower with no O–O or metal–metal bond. A wider search can still find lower ones. A sputtered or ALD film isn't made so, and its structure may differ.", "known_errors": "At 14 sites of seven such defects in two compositions, r²SCAN's search was repeated with about twice the starts and paths. Two, of F and Cl in an O's place, found lower starts and hadn't ended. Of the others' 14 lowest barriers, eight stayed within 0.05 eV, and six fell, by 3 to 23%, so a lower hop is often missed. Converged again in cells four times as large, in r²SCAN at the lower cutoff, 13 barriers moved by 0.06 eV (root mean square; 4% of their mean), and one of them by about 20%. Another, which moves 26 atoms, didn't converge there. At the same structures, 94 r²SCAN barriers, none of them O₂'s, differed in VASP by 0.05 eV (root mean square; 4% of their mean), and the oxide ion's by 9%. Against the RPA at the same structures, 131 barriers of F, Cl, N₂ and the oxide ion differed by 8% in r²SCAN, 4% in HSE06, 5% in DD-PBE0 and 14% in HISS (root mean squares, over their mean of 1.3 eV). These defects' prefactors weren't tested, and nor was the harmonic approximation.", "lab_check": "We know of no measured barrier or rate that is surely this defect's, so these values are unchecked.", "cell": {"atoms": "In36 Ga12 Zn24 O96", "side_Å": 12.97, "film's_density_g/cm³": 6.19}, "site": "cell 1, site 106, an O that was chosen beside its cell's widest void", "charges": [{"charge": "0", "start": {"it_is": "an N₂ molecule", "bonds": ["N–N at 1.095 Å"], "its_anions": [{"atom": "N", "its_metals_(and_how_many_O_each_has)": "In at 2.56 Å (6 O)", "Bader_charge_e": -0.04}, {"atom": "N", "its_metals_(and_how_many_O_each_has)": "none", "Bader_charge_e": -0.07}]}, "search": "12 relaxations at neighbouring places, 10 NEBs and 8 saddles, some of which may be the same", "hops": [{"hop": "N₂ moves to another place", "its_move_Å": 3.23, "saddles_on_the_way": 1, "film's_change": {"furthest_move": "N by 3.84 Å", "move_over_0.5_Å": "2 N"}, "saddle": {"its_unstable_mode_moves_most": "N", "bonds": ["N–N at 1.095 Å"], "its_anions": [{"atom": "N", "its_metals_(and_how_many_O_each_has)": "none", "Bader_charge_e": -0.04}, {"atom": "N", "its_metals_(and_how_many_O_each_has)": "none", "Bader_charge_e": -0.04}], "atoms_within_3.5_Å_of_the_moving_N_xyz": "N 0.00 0.00 0.00; N -0.98 0.27 0.40; O -0.30 2.16 -1.23; In 0.70 2.52 0.55; O -0.75 -1.75 1.88; Zn -0.25 -1.36 -2.30; O -2.04 -1.27 -1.26; O 0.87 1.01 2.43; O 0.73 -2.57 -0.93; Zn 1.28 1.64 -2.22; Ga -0.25 -0.37 3.03; In 1.02 -2.71 1.19; O 1.36 -0.28 -2.81; O 2.51 1.80 -0.65; In -2.23 -2.40 0.57; O 2.49 -1.41 1.83", "imaginary_wavenumber_cm⁻¹": 108}, "end": {"it_is": "an N₂ molecule", "bonds": ["N–N at 1.099 Å"], "its_anions": [{"atom": "N", "its_metals_(and_how_many_O_each_has)": "none", "Bader_charge_e": -0.07}, {"atom": "N", "its_metals_(and_how_many_O_each_has)": "In at 2.57 Å (6 O)", "Bader_charge_e": -0.07}]}, "end_over_the_start_eV": {"r²SCAN": 0.69, "HSE06": 0.67, "DD-PBE0": 0.67, "HISS": 0.68}, "barrier_eV": {"r²SCAN": 0.97, "HSE06": 0.93, "DD-PBE0": 0.93, "HISS": 0.93, "HSE06, relaxed": 0.93}, "barrier's_range_across_methods": {"eV": 0.04, "percent_of_their_mean": 5}, "zero-point_change_eV": 0.01, "rates": {"100 °C": {"prefactor_THz": 2.1, "log10_of_the_rate_per_second": {"r²SCAN": -0.8, "HSE06": -0.2, "DD-PBE0": -0.2, "HISS": -0.2, "HSE06, relaxed": -0.2}, "range_in_decades": 0.6}, "250 °C": {"prefactor_THz": 2.2, "log10_of_the_rate_per_second": {"r²SCAN": 3.0, "HSE06": 3.4, "DD-PBE0": 3.4, "HISS": 3.4, "HSE06, relaxed": 3.4}, "range_in_decades": 0.4}, "400 °C": {"prefactor_THz": 2.3, "log10_of_the_rate_per_second": {"r²SCAN": 5.1, "HSE06": 5.4, "DD-PBE0": 5.4, "HISS": 5.4, "HSE06, relaxed": 5.4}, "range_in_decades": 0.3}}, "notes": ["At the end, relaxing in HSE06 led to another structure, with a move of 0.6 Å, so that has no value."]}], "barriers_of_the_other_hops_that_were_found,_in_r²SCAN_at_the_lower_cutoff_eV": [1.48, 2.66]}], "note_on_the_runs": "A run of rough relaxations has up to four, with the time of all and the steps of the longest.", "run_times": ["rough r²SCAN relaxations of a search, in our DFT code, 3 runs (170 atoms): 1,213 to 1,966 s each on 4 vCPUs (AMD EPYC, Intel Xeon).", "rough r²SCAN bands, with their saddles and descents, in our DFT code, 10 runs (170 atoms): 646 to 5,639 s each on 4 vCPUs (AMD EPYC, Intel Xeon).", "r²SCAN saddle search and single point, in our DFT code (170 atoms): 513 s on 8 vCPUs (AMD EPYC 9755).", "single points in HSE06, DD-PBE0, HISS, with the search for lower states, in our DFT code, 2 runs (170 atoms): 45 to 89 s each on one H100.", "HSE06 saddle search and single point, in our DFT code (170 atoms): 54 s on one H100.", "r²SCAN relaxation and single point, in our DFT code (170 atoms): 369 s on 8 vCPUs (AMD EPYC 9755).", "HSE06 relaxation and single point, in our DFT code (170 atoms): 25 s on one H100.", "the whole cell's rough r²SCAN force constants, by finite differences, in our DFT code, 2 runs (170 atoms): 206 to 239 s each on one H100."]}